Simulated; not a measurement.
{"material": "P-3m1 Hf₂N₂S(0001) on R-3m GaGeTe(0001)", "family": "junctions of semiconductors and insulators", "design": {"substrate": "GaGeTe", "film": "Hf2N2S", "fit": 1}, "method": "One abrupt interface between two stoichiometric slabs in vacuum, at 0 K, with the film strained to the substrate. Each crystal was relaxed beforehand in r²SCAN+rVV10 in VASP. The learned potential PET-MAD ranked its faces and endings, and with D3 chose the arrangement, and but for a ferromagnet set the film's thinning and inner displacements and each slab's far face, which DFT holds as they are. r²SCAN+rVV10 in our DFT code (PAW, 480 eV, dipole correction) relaxed up to 6 Å on each side of the interface, and the same atoms of each slab alone, for up to three pairs of endings. The values are those of the pair with the highest work of separation less what its two cuts cost in the potential. Band edges are those of the unstrained bulk crystals in HSE06, plus any spin–orbit shift from r²SCAN in VASP, lined up by the atoms' potentials in each slab's middle, and followed to the interface along any field there.", "check_against_measurements": {"summary": "The valence offsets were compared with published measurements on 103 pairs, whatever face was measured, and the conduction offsets on 40, many of them derived from measured gaps. They were 0.91 and 0.93 eV off (root mean square). Half of the valence offsets were within 0.38 eV, but 19 missed by over 1 eV, and the worst by 3.9 eV. Sorted afterwards, those with a face that is said to be made neutral by a partly filled plane, or with a warning of a field, did no better than predicting no change, and those with a gap of over 6 eV were about 1.2 eV off. The work and the dipole are unchecked. About a fifth of the library was added after this comparison: most of its magnets, ordered alloys and semimetals, every crystal of over 24 atoms, and those with Pr, Nd or a noble gas.", "properties": {"valence offset": {"bar": "missed, with a mean error in a change of 0.92 eV, against a bar of 0.35 and 1.76 for predicting no change", "least_change_taken_as_resolved": "0.95 eV"}, "conduction offset": {"bar": "missed, with a mean error in a change of 0.70 eV, against a bar of 0.35 and 1.42 for predicting no change", "least_change_taken_as_resolved": "0.95 eV"}}}, "known_limit": "Our DFT code often warns that a k-mesh, which is shifted off Γ, lacks the crystal's symmetry. For 107 bulk crystals with that warning, the HSE06 gaps were within 0.1 eV of VASP's. Its effect on the slabs is untested.", "warnings": ["Spin–orbit coupling may close or invert GaGeTe's gap, which these edges don't allow for, so they may be out by a few tenths of an eV.", "Nothing tests whether the two crystals would react, or whether this interface could be grown. Other faces, endings or oxygen contents can give very different values."], "substrate": {"formula": "GaGeTe", "space_group": "R-3m", "lattice_lengths_A": [4.054, 4.054, 35.182], "face": "(0001)", "cells_in_the_ending": 1, "outer_planes_before_relaxing": "Te, Ga at 1.3 Å", "hse06_gap_eV": 0.8, "spin_orbit_coupling_included": true, "bare_ionisation_energy_eV": 4.62, "bare_electron_affinity_eV": 3.82}, "film": {"formula": "Hf2N2S", "space_group": "P-3m1", "lattice_lengths_A": [3.571, 3.571, 6.394], "face": "(0001)", "cells_in_the_ending": 1, "outer_planes_before_relaxing": "N, Hf at 0.4 Å, S at 2.3 Å", "hse06_gap_eV": 1.75, "spin_orbit_coupling_included": true, "bare_ionisation_energy_eV": 6.08, "bare_electron_affinity_eV": 4.33}, "fit": "4 cells of Hf₂N₂S(0001) on 3 of GaGeTe(0001), with [2-1-10] along [10-10], in 42.7 Å² and 116 atoms; the film is strained by −1.7% and −1.7% in the plane and +1.2% along its normal", "values": {"valence_offset_eV": -1.27, "conduction_offset_eV": -0.33, "work_of_separation_J_per_m2": 0.28, "shortest_distance_across_A": 3.49, "interface_dipole_eV": 0.18, "alignment": "staggered (type II), with the lower conduction edge in Hf₂N₂S and the higher valence edge in GaGeTe"}, "standard_errors": {}, "definitions": {"valence_offset_eV": "The film's valence edge less the substrate's.", "conduction_offset_eV": "The film's conduction edge less the substrate's.", "work_of_separation_J_per_m2": "The energy to part the interface into two relaxed slabs, with the film still strained.", "shortest_distance_across_A": "The shortest distance between an atom of the substrate and one of the film.", "interface_dipole_eV": "How far joining raises the film's levels against the substrate's, from where a common vacuum level puts them."}, "search": ["the learned potential PET-MAD, with D3's dispersion, relaxed 32 placings, and has a work of separation of 0.27 J/m² for this one", "GaGeTe ends, before relaxing and in one cell of its face, in Te, Ga at 1.3 Å", "Hf₂N₂S ends, before relaxing and in one cell of its face, in N, Hf at 0.4 Å, S at 2.3 Å"], "other_endings": [], "bonding": "shortest distance across 3.49 Å (N–Te, the film's atom first); contacts within 1.17 times their covalent radii and 0.7 Å of both atoms' shortest: none", "structure": {"cell_A": [[0.0, 7.022, 0.0], [-6.081, -3.511, 0.0], [0.0, 0.0, 61.44]], "symbols": "Te Ga Ge Ge Ga Te Te Ga Ge Ge Ga Te Te Ga Ge Ge Ga Te Te Ga Ge Ge Ga Te Te Ga Ge Ge Ga Te Te Ga Ge Ge Ga Te N Hf S Hf N N Hf S Hf N N Hf S Hf N N Hf S Hf N N Hf S Hf N N Hf S Hf N N Hf S Hf N N Hf S Hf N N Hf S Hf N N Hf S Hf N N Hf S Hf N N Hf S Hf N N Hf S Hf N N Hf S Hf N N Hf S Hf N N Hf S Hf N", "substrate_atoms": 36, "positions_from_the_learned_potential_A": [[-4.05, 0.0, 6.96], [-2.02, 1.17, 8.22], [-2.03, 1.17, 10.64], [-4.05, 2.34, 11.46], [-4.05, 2.34, 13.88], [-2.03, 3.51, 15.14], [-4.05, 2.34, 18.71], [-6.08, 3.51, 19.97], [-2.03, 3.51, 22.39], [-2.03, 1.17, 23.18], [-2.03, 1.17, 25.6], [-4.03, 2.34, 26.87], [-6.07, 3.51, 6.96], [-4.05, 4.68, 8.22], [-4.05, 4.68, 10.64], [-6.08, -1.17, 11.46], [-0.0, 2.34, 13.88], [-4.05, -0.0, 15.14], [-6.08, -1.17, 18.71], [-2.03, 3.51, 19.97], [-4.05, -0.0, 22.39], [-4.05, -2.34, 23.2], [-4.06, -2.34, 25.63], [-0.02, 2.32, 26.88], [-2.02, 3.51, 6.96], [-6.07, 1.17, 8.22], [-6.08, 1.17, 10.64], [-2.03, 5.85, 11.46], [-2.03, 5.85, 13.88], [-0.0, 7.02, 15.14], [-2.03, 5.85, 18.71], [-4.05, -0.0, 19.97], [-0.0, 7.02, 22.39], [-0.0, 4.68, 23.22], [-0.0, 4.68, 25.66], [-2.05, -1.14, 26.87], [-2.87, -0.4, 54.48], [-1.86, 4.87, 53.91], [-3.87, -2.15, 52.01], [-2.87, -0.4, 50.11], [-1.85, 4.87, 49.64], [-2.87, -0.4, 47.91], [-1.85, 4.87, 47.44], [-3.88, -2.16, 45.54], [-2.87, -0.4, 43.63], [-1.85, 4.87, 43.16], [-2.87, -0.4, 41.44], [-1.85, 4.87, 40.97], [-3.88, -2.16, 39.07], [-2.87, -0.4, 37.16], [-1.85, 4.87, 36.69], [-2.87, -0.4, 34.98], [-1.85, 4.87, 34.5], [-3.88, -2.16, 32.6], [-2.86, -0.4, 30.71], [-1.85, 4.85, 30.16], [-2.87, 3.11, 54.48], [-1.86, 1.36, 53.91], [-3.87, 1.36, 52.01], [-2.87, 3.11, 50.11], [-1.85, 1.36, 49.64], [-2.87, 3.11, 47.91], [-1.85, 1.36, 47.44], [-3.88, 1.35, 45.54], [-2.87, 3.11, 43.63], [-1.85, 1.36, 43.16], [-2.87, 3.11, 41.44], [-1.85, 1.36, 40.97], [-3.88, 1.35, 39.07], [-2.87, 3.11, 37.16], [-1.85, 1.36, 36.69], [-2.87, 3.11, 34.98], [-1.85, 1.36, 34.51], [-3.88, 1.35, 32.6], [-2.88, 3.11, 30.72], [-1.86, 1.36, 30.14], [-5.91, -2.15, 54.48], [-4.9, 3.11, 53.91], [-0.83, -0.4, 52.01], [-5.91, -2.15, 50.11], [-4.89, 3.11, 49.64], [-5.91, -2.15, 47.91], [-4.89, 3.11, 47.44], [-0.84, -0.4, 45.54], [-5.91, -2.15, 43.63], [-4.89, 3.11, 43.16], [-5.91, -2.15, 41.44], [-4.89, 3.11, 40.97], [-0.84, -0.4, 39.07], [-5.91, -2.15, 37.16], [-4.89, 3.11, 36.69], [-5.91, -2.15, 34.98], [-4.89, 3.11, 34.51], [-0.84, -0.4, 32.6], [-5.91, -2.14, 30.7], [-4.91, 3.12, 30.16], [-5.91, 1.36, 54.48], [-4.9, -0.4, 53.91], [-0.83, 3.11, 52.01], [-5.91, 1.36, 50.11], [-4.89, -0.4, 49.64], [-5.91, 1.36, 47.91], [-4.89, -0.4, 47.44], [-0.84, 3.11, 45.54], [-5.91, 1.36, 43.63], [-4.89, -0.4, 43.16], [-5.91, 1.36, 41.44], [-4.89, -0.4, 40.97], [-0.84, 3.11, 39.07], [-5.91, 1.36, 37.16], [-4.89, -0.4, 36.69], [-5.91, 1.36, 34.98], [-4.89, -0.4, 34.51], [-0.84, 3.1, 32.6], [-5.91, 1.36, 30.74], [-4.88, -0.38, 30.14]], "relaxed_positions_A": [[-4.05, 0.0, 6.96], [-2.02, 1.17, 8.22], [-2.03, 1.17, 10.64], [-4.05, 2.34, 11.46], [-4.05, 2.34, 13.88], [-2.03, 3.51, 15.14], [-4.05, 2.34, 18.71], [-6.08, 3.51, 19.97], [-2.03, 3.51, 22.39], [-2.02, 1.17, 23.17], [-2.03, 1.18, 25.57], [-4.03, 2.34, 26.86], [-6.07, 3.51, 6.96], [-4.05, 4.68, 8.22], [-4.05, 4.68, 10.64], [-6.08, -1.17, 11.46], [0.0, 2.34, 13.88], [-4.05, 0.0, 15.14], [-6.08, -1.17, 18.71], [-2.03, 3.51, 19.97], [-4.05, 0.0, 22.39], [-4.05, -2.34, 23.18], [-4.06, -2.34, 25.61], [-0.02, 2.32, 26.87], [-2.02, 3.51, 6.96], [-6.07, 1.17, 8.22], [-6.08, 1.17, 10.64], [-2.03, 5.85, 11.46], [-2.03, 5.85, 13.88], [0.0, 7.02, 15.14], [-2.03, 5.85, 18.71], [-4.05, 0.0, 19.97], [0.0, 7.02, 22.39], [0.0, 4.68, 23.2], [-0.0, 4.68, 25.63], [-2.04, -1.14, 26.86], [-2.87, -0.4, 54.5], [-1.86, 4.87, 53.93], [-3.88, -2.16, 52.03], [-2.87, -0.4, 50.13], [-1.86, 4.87, 49.66], [-2.87, -0.4, 47.93], [-1.86, 4.87, 47.47], [-3.88, -2.16, 45.56], [-2.87, -0.4, 43.66], [-1.86, 4.87, 43.19], [-2.87, -0.4, 41.46], [-1.86, 4.87, 40.99], [-3.88, -2.16, 39.09], [-2.87, -0.4, 37.18], [-1.86, 4.87, 36.71], [-2.87, -0.4, 34.99], [-1.86, 4.87, 34.52], [-3.88, -2.15, 32.61], [-2.86, -0.4, 30.71], [-1.85, 4.84, 30.19], [-2.87, 3.11, 54.5], [-1.86, 1.36, 53.93], [-3.88, 1.36, 52.03], [-2.87, 3.11, 50.13], [-1.86, 1.36, 49.66], [-2.87, 3.11, 47.93], [-1.86, 1.35, 47.47], [-3.88, 1.35, 45.56], [-2.87, 3.11, 43.66], [-1.86, 1.36, 43.19], [-2.87, 3.11, 41.46], [-1.86, 1.35, 40.99], [-3.88, 1.35, 39.09], [-2.87, 3.11, 37.18], [-1.86, 1.36, 36.71], [-2.87, 3.11, 34.99], [-1.86, 1.36, 34.52], [-3.88, 1.35, 32.62], [-2.87, 3.1, 30.73], [-1.86, 1.35, 30.16], [-5.91, -2.15, 54.5], [-4.9, 3.11, 53.93], [-0.84, -0.4, 52.03], [-5.91, -2.15, 50.13], [-4.9, 3.11, 49.66], [-5.91, -2.16, 47.93], [-4.9, 3.11, 47.47], [-0.84, -0.4, 45.56], [-5.91, -2.15, 43.66], [-4.9, 3.11, 43.19], [-5.91, -2.16, 41.46], [-4.9, 3.11, 40.99], [-0.84, -0.4, 39.09], [-5.91, -2.15, 37.18], [-4.9, 3.11, 36.71], [-5.91, -2.16, 34.99], [-4.9, 3.11, 34.52], [-0.84, -0.39, 32.61], [-5.91, -2.15, 30.7], [-4.91, 3.12, 30.18], [-5.91, 1.36, 54.5], [-4.9, -0.4, 53.93], [-0.84, 3.11, 52.03], [-5.91, 1.36, 50.13], [-4.9, -0.4, 49.66], [-5.91, 1.36, 47.93], [-4.9, -0.4, 47.47], [-0.84, 3.11, 45.56], [-5.91, 1.36, 43.66], [-4.9, -0.4, 43.19], [-5.91, 1.36, 41.46], [-4.9, -0.4, 40.99], [-0.84, 3.11, 39.09], [-5.91, 1.36, 37.18], [-4.9, -0.4, 36.71], [-5.91, 1.36, 34.99], [-4.9, -0.4, 34.52], [-0.84, 3.1, 32.61], [-5.91, 1.36, 30.75], [-4.88, -0.38, 30.17]], "largest_force_eV_per_A": 0.044}, "run_times": ["structure search with the learned potential PET-MAD and D3 (116 atoms): 172 s on 16 vCPUs (AMD EPYC).", "r²SCAN+rVV10 potentials and edges of a bulk crystal in our DFT code, 2 runs (5 to 6 atoms): 5 s each on 16 vCPUs (AMD EPYC).", "HSE06 band edges of a bulk crystal in our DFT code, 2 runs (5 to 6 atoms): 7 to 15 s each on 16 vCPUs (AMD EPYC).", "r²SCAN+rVV10 relaxation of a slab in our DFT code, 3 runs (36 to 116 atoms): 46 to 456 s each on 16 vCPUs (AMD EPYC).", "r²SCAN+rVV10 single point of a slab in our DFT code, 3 runs (36 to 116 atoms): 21 to 261 s each on 16 vCPUs (AMD EPYC, Intel Xeon)."]}